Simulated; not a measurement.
{"formula": "Fe15Ni", "space_group": "Pm-3m", "property": "phonon spectrum", "method": {"name": "harmonic phonons by finite displacements in r²SCAN", "program": "The DFT code for the forces and phonopy 4.13 for the interpolation, with our own scripts for the force constants and sums", "known_error": "In our tests on crystals that r²SCAN makes magnetic metals, the highest optical frequency at Γ, without any longitudinal shift, was typically 4% from the measured one and at worst 19% (12 crystals), but it gave a stable ferromagnet (hcp Co) a large imaginary mode in two programs."}, "notes": ["The force constants are from frozen waves at 4 distinct wavevectors, on a superlattice that is at least 11 Å across.", "The electrons are smeared by 0.15 eV, which weakens any anomaly that comes from the Fermi surface.", "The sums over the modes are given whether or not the crystal survives to each temperature, and leave out anharmonicity, thermal expansion, the electrons' part and the spins' part.", "The k-points can move a metal's low modes far: in our tests a denser mesh raised one by half in one metal, and made a large imaginary one real in another.", "An instability that the Fermi surface causes between the calculated wavevectors could be missed, as could a weak one to a uniform strain.", "The Debye temperature is that of a Debye spectrum with the same mean frequency, and can lie far from the usual one, which rests on the sound waves.", "The dispersion's lines are in the reciprocal axes of the conventional cell, and run from Γ up to the wave that doubles the primitive cell. A point with * is interpolated, which is least sure for the lowest branches, and can make a real mode imaginary.", "The remaining notes are on the crystal's structure and ground state.", "r²SCAN can give a metal moments that are too large, or that the real one lacks, and can choose the wrong order."], "values": {"has_imaginary_modes": false, "highest_frequency_cm-1": 312, "optical_frequencies_at_gamma_cm-1": [163, 163, 163, 165, 165, 165, 195, 195, 195, 196, 196, 196, 202, 202, 202, 205, 205, 205, 219, 234, 234, 234, 242, 242, 243, 243, 243, 244, 244, 244, 255, 255, 256, 256, 256, 267, 302, 302, 302, 307, 307, 307, 312, 312, 312], "frequencies_at_zone_boundary_cm-1": {"X": [105, 105, 107, 107, 153, 157, 170, 174, 174, 174, 174, 178, 178, 181, 193, 193, 195, 195, 201, 211, 211, 217, 220, 221, 221, 222, 224, 230, 231, 235, 269, 269, 274, 274, 279, 282, 285, 285, 287, 287, 289, 290, 290, 291, 291, 292, 292, 298], "M": [105, 107, 107, 111, 142, 145, 150, 150, 174, 175, 179, 179, 181, 181, 181, 181, 221, 221, 222, 222, 226, 226, 227, 227, 227, 227, 227, 227, 229, 229, 232, 242, 247, 262, 268, 268, 288, 288, 290, 292, 297, 298, 298, 298, 304, 307, 307, 312], "R": [154, 154, 157, 157, 157, 157, 157, 157, 157, 157, 157, 158, 158, 158, 159, 159, 188, 202, 202, 202, 203, 203, 203, 219, 250, 254, 254, 254, 261, 261, 261, 263, 271, 271, 271, 271, 271, 271, 277, 277, 280, 280, 280, 287, 287, 288, 288, 288]}, "dispersion_cm-1": {"(ζ, 0, 0)": {"ζ = 0": [0, 0, 0, 163, 163, 163, 165, 165, 165, 195, 195, 195, 196, 196, 196, 202, 202, 202, 205, 205, 205, 219, 234, 234, 234, 242, 242, 243, 243, 243, 244, 244, 244, 255, 255, 256, 256, 256, 267, 302, 302, 302, 307, 307, 307, 312, 312, 312], "ζ = 1/4*": [54, 54, 79, 154, 154, 166, 166, 166, 166, 173, 173, 189, 190, 191, 191, 202, 203, 203, 203, 217, 219, 219, 220, 228, 229, 229, 235, 236, 237, 240, 241, 241, 266, 266, 267, 267, 269, 270, 277, 296, 296, 298, 302, 302, 302, 306, 306, 306], "ζ = 1/2": [105, 105, 107, 107, 153, 157, 170, 174, 174, 174, 174, 178, 178, 181, 193, 193, 195, 195, 201, 211, 211, 217, 220, 221, 221, 222, 224, 230, 231, 235, 269, 269, 274, 274, 279, 282, 285, 285, 287, 287, 289, 290, 290, 291, 291, 292, 292, 298]}, "(ζ, ζ, 0)": {"ζ = 0": [0, 0, 0, 163, 163, 163, 165, 165, 165, 195, 195, 195, 196, 196, 196, 202, 202, 202, 205, 205, 205, 219, 234, 234, 234, 242, 242, 243, 243, 243, 244, 244, 244, 255, 255, 256, 256, 256, 267, 302, 302, 302, 307, 307, 307, 312, 312, 312], "ζ = 1/4*": [48, 76, 126, 145, 147, 149, 160, 164, 171, 172, 174, 174, 183, 184, 186, 204, 206, 208, 208, 209, 224, 225, 225, 226, 228, 232, 233, 235, 236, 237, 237, 245, 247, 271, 273, 276, 278, 280, 287, 287, 291, 293, 295, 299, 303, 304, 305, 310], "ζ = 1/2": [105, 107, 107, 111, 142, 145, 150, 150, 174, 175, 179, 179, 181, 181, 181, 181, 221, 221, 222, 222, 226, 226, 227, 227, 227, 227, 227, 227, 229, 229, 232, 242, 247, 262, 268, 268, 288, 288, 290, 292, 297, 298, 298, 298, 304, 307, 307, 312]}, "(ζ, ζ, ζ)": {"ζ = 0": [0, 0, 0, 163, 163, 163, 165, 165, 165, 195, 195, 195, 196, 196, 196, 202, 202, 202, 205, 205, 205, 219, 234, 234, 234, 242, 242, 243, 243, 243, 244, 244, 244, 255, 255, 256, 256, 256, 267, 302, 302, 302, 307, 307, 307, 312, 312, 312], "ζ = 1/4*": [76, 76, 143, 143, 146, 152, 160, 160, 163, 169, 169, 169, 183, 184, 184, 194, 204, 207, 207, 212, 212, 217, 217, 217, 237, 241, 241, 243, 246, 246, 246, 246, 249, 261, 261, 263, 283, 288, 288, 290, 292, 292, 294, 299, 299, 303, 304, 304], "ζ = 1/2": [154, 154, 157, 157, 157, 157, 157, 157, 157, 157, 157, 158, 158, 158, 159, 159, 188, 202, 202, 202, 203, 203, 203, 219, 250, 254, 254, 254, 261, 261, 261, 263, 271, 271, 271, 271, 271, 271, 277, 277, 280, 280, 280, 287, 287, 288, 288, 288]}}, "density_of_states": {"bin_width_cm-1": 20, "percent_of_modes": [0, 0, 0, 1, 1, 2, 3, 5, 10, 12, 10, 13, 9, 9, 16, 7]}, "mean_frequency_cm-1": 222, "mean_frequency_by_element_cm-1": {"Fe": 223, "Ni": 210}, "debye_temperature_of_the_mean_frequency_K": 427, "widest_gap_cm-1": 0, "zero_point_energy_meV_per_atom": 41.4, "vibrational_free_energy_meV_per_atom": {"50 K": 41, "100 K": 40, "200 K": 28, "298 K": 6, "600 K": -102, "1000 K": -305}, "vibrational_entropy_J_per_K_mol_atoms": {"50 K": 0.9, "100 K": 5.7, "200 K": 16.9, "298 K": 25.5, "600 K": 42.0, "1000 K": 54.6}, "isochoric_heat_capacity_J_per_K_mol_atoms": {"50 K": 2.9, "100 K": 11.6, "200 K": 20.1, "298 K": 22.6, "600 K": 24.3, "1000 K": 24.7}, "isochoric_specific_heat_at_298_K_J_per_g_K": 0.403, "mean_on_site_force_constant_N_per_m": {"Fe": 176, "Ni": 161}, "rms_displacement_along_one_axis_at_298_K_Å": {"Fe": 0.065, "Ni": 0.066}, "rms_displacement_along_one_axis_at_0_K_Å": {"Fe": 0.039, "Ni": 0.039}}, "structure": {"cell": {"a": 5.709}, "sites": [["Fe", "1a", 0, 0, 0], ["Fe", "3c", 0, 0.5, 0.5], ["Fe", "3d", 0.5, 0, 0], ["Fe", "8g", 0.2505, 0.2505, 0.2505], ["Ni", "1b", 0.5, 0.5, 0.5]], "relaxed_in": "r²SCAN", "starting_structure": "a guess, made by putting other elements into another crystal's structure, and relaxing or resizing it with learned potentials"}, "ground_state": {"method": "r²SCAN", "program": "dft", "energy_above_hull_meV_per_atom": 0, "magnetic_order": "ferromagnetic"}, "notes_on_the_results": {"notes": ["The zone's boundary is listed only where a wave doubles the cell. The softest mode there has 100% of its kinetic energy on Fe, and moves the atoms mostly across the wavevector. Fe moves furthest.", "The spectrum has no gap wider than 6 cm⁻¹.", "The forces are those of its calculated ferromagnetic order at 0 K."]}, "run_times": {"this_property": ["r²SCAN single point (16 atoms, 432 k-points, spin-polarised): 59 s on 4 vCPUs (Intel Xeon).", "r²SCAN single point, 17 runs (spin-polarised): from 80 s (16 atoms, 432 k-points) to 14 min (32 atoms, 216 k-points) on 16 vCPUs (Intel Xeon), summing to 2.1 h.", "phonopy, phonon spectrum and thermal properties from given force constants (16 atoms): 2 s on 4 vCPUs (Intel Xeon).", "phonopy, phonon density of states from given force constants (16 atoms): 2 s on 4 vCPUs (Intel Xeon).", "phonopy, phonon dispersion from given force constants (16 atoms): 2 s on 4 vCPUs (Intel Xeon).", "Together these used 33 vCPU-hours."]}}